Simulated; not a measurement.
{"material": "I4/mmm Pt₂Si(101) on P6₃/mmc InSe(0001)", "family": "metals on semiconductors and insulators", "design": {"substrate": "InSe", "film": "Pt2Si", "fit": 1}, "method": "One abrupt interface between two stoichiometric slabs in vacuum, at 0 K, with the film strained to the substrate. Indices are on the axes of each space group's standard setting. Each crystal was relaxed beforehand in r²SCAN+rVV10 in VASP. The learned potential PET-MAD ranked its faces and endings, and with D3 chose the arrangement, and but for magnetic metals and some other magnets set the film's thinning and inner displacements and each slab's far face, which DFT holds as they are. r²SCAN+rVV10 in our DFT code (PAW, 480 eV, dipole correction) relaxed up to 6 Å on each side of the interface, and the same atoms of each slab alone, for up to three pairs of endings. The values are those of the pair with the highest work of separation less the cost of its two cuts, which is the potential's less what the bare slabs gain in DFT. Band edges are those of the unstrained bulk crystals in HSE06, plus any spin–orbit shift from r²SCAN in VASP, lined up by the atoms' potentials in each slab's middle, and followed to the interface along any field there.", "check_against_measurements": {"summary": "The barriers were compared with published measurements on 249 pairs, whatever face was measured and with a pair's two barriers related by its measured gap, and were 0.45 eV off for electrons and 0.53 for holes (root mean square), with the largest misses on wide gaps. Their differences between two substrates under one metal beat predicting none, though for electrons only narrowly without the gaps of over 5 eV, but those between two metals on one substrate didn't: they were 0.44 eV off against 0.38, though 70% of those measured at 0.2 eV or more had the right sign. The works were compared with those of 62 pairs, mostly from liquid drops on ceramics or glass and then raised by 28% (the median by which the solid metals' calculated surface energies exceed their liquids' measured surface tensions), and were 0.76 J/m² too high on average, most of all on nitrides, SiC and diamond, and their differences were worse than predicting none (1.04 against 0.54 J/m²). The dipole is unchecked. Where two metals' barriers were calculated to differ by 0.65 eV or more, the measured difference was typically a third of that, so a ranking of metals is the calculation's, and may not hold in real contacts. The 25 electron barriers that were calculated at 0.6 eV or less, with 1.5 eV or more for holes, were 0.5 eV too low on average. About a fifth of the library was added after this comparison: most of its magnets, ordered alloys and semimetals, every crystal of over 24 atoms, and those with Pr, Nd or a noble gas. Eleven electron barriers with those metals, seven of them Cr's, were then 0.77 eV off, or 0.43 without Cr on BN, which was 2.2 eV too low. Three more were stopped unfinished.", "properties": {"electron barrier": {"bar": "missed, with an error in a change of substrate of 0.63 eV, against a bar of 0.40 and 1.31 for predicting no change", "least_change_taken_as_resolved": "0.65 eV"}, "hole barrier": {"bar": "missed, with an error in a change of substrate of 0.80 eV, against a bar of 0.40 and 1.71 for predicting no change", "least_change_taken_as_resolved": "0.8 eV"}}, "failed": {"a barrier's change between two metals on one substrate": "an error of 0.44 eV, against a bar of 0.40 and 0.38 for predicting no change", "work of separation": "an error in a change of 1.04 J/m², against a bar of 0.45 and 0.54 for predicting no change"}}, "known_limit": "Against measurements of liquid metals on crystals with a gap, this method's works of separation did worse than predicting no change. They are those of ideal, clean faces, and can be many times the measured ones, above all on diamond, SiC and nitrides.", "warnings": ["Nothing tests how far the two crystals would react in time, or whether this interface could be grown. Other faces, endings or oxygen contents can give very different values."], "caution": "Some of these results are doubtful; see the notes after them.", "substrate": {"formula": "InSe", "space_group": "P6_3/mmc", "lattice_lengths_A": [4.026, 4.026, 16.911], "face": "(0001)", "cells_in_the_ending": 1, "outer_planes_before_relaxing": "Se, In at 1.3 Å", "on_the_relaxed_bare_face": "each element's outermost atom lies at a depth of 0.0 Å for Se and 1.3 Å for In", "hse06_gap_eV": 1.12, "r2scan_rvv10_gap_without_spin_orbit_coupling_eV": 0.81, "spin_orbit_coupling_included": true, "bare_ionisation_energy_eV": 5.69, "bare_electron_affinity_eV": 4.57}, "film": {"formula": "Pt2Si", "space_group": "I4/mmm", "lattice_lengths_A": [3.938, 3.938, 5.954], "face": "(101)", "cells_in_the_ending": 1, "outer_planes_before_relaxing": "Pt, Si at 0.8 Å, Pt at 1.6 Å", "on_the_relaxed_bare_face": "each element's outermost atom lies at a depth of 0.0 Å for Pt and 0.5 Å for Si", "note": "The lattice lengths are the unstrained crystal's, and the bare levels the strained film's.", "bare_work_function_eV": 4.95}, "fit": "1 cell of Pt₂Si(101) on 1 of InSe(0001), with [010] along [11-20], in 14.0 Å² and 24 atoms; the film is strained by +2.2% and −2.3% in the plane and +0.1% along its normal", "values": {"electron_barrier_eV": -0.23, "hole_barrier_eV": 1.35, "work_of_separation_J_per_m2": 0.85, "shortest_distance_across_A": 2.52, "interface_dipole_eV": 0.61}, "standard_errors": {"electron_barrier_eV": 0.23, "hole_barrier_eV": 0.23, "interface_dipole_eV": 0.23}, "definitions": {"electron_barrier_eV": "The substrate's conduction edge less the Fermi level.", "hole_barrier_eV": "The Fermi level less the substrate's valence edge.", "work_of_separation_J_per_m2": "The energy to part the interface into two relaxed slabs, with the film still strained.", "shortest_distance_across_A": "The shortest distance between an atom of the substrate and one of the film.", "interface_dipole_eV": "How far joining raises the film's levels against the substrate's, from where a common vacuum level puts them.", "standard_errors": "Rough allowances for tied endings, a field in a slab, charge in r²SCAN's bands or a semimetal's gap on the k-mesh. They aren't statistical, and leave out the method's own error."}, "search": ["the learned potential PET-MAD, with D3's dispersion, relaxed 32 placings, and has a work of separation of 1.11 J/m² for this one", "InSe ends, before relaxing and in one cell of its face, in Se, In at 1.3 Å", "Pt₂Si ends, before relaxing and in one cell of its face, in Pt, Si at 0.8 Å, Pt at 1.6 Å"], "other_endings": [], "bonding": "shortest distance across 2.52 Å (Pt–Se, the film's atom first); contacts within 1.17 times their covalent radii and 0.7 Å of both atoms' shortest: Pt–Se 7.1 per nm² at 2.52 Å", "structure": {"cell_A": [[4.026, 0.0, 0.0], [-2.013, 3.486, 0.0], [0.0, 0.0, 50.4]], "symbols": "Se In In Se Se In In Se Se In In Se Pt Si Pt Pt Si Pt Pt Si Pt Pt Si Pt", "substrate_atoms": 12, "positions_from_the_learned_potential_A": [[0.01, 2.33, 7.28], [2.02, 1.17, 8.55], [2.01, 1.16, 11.35], [0.0, 2.32, 12.61], [2.01, 1.16, 15.74], [0.0, 2.32, 17.01], [0.0, 2.32, 19.8], [2.01, 1.16, 21.07], [0.0, 2.32, 24.2], [2.01, 1.16, 25.45], [2.04, 1.14, 28.26], [0.03, 2.3, 29.56], [2.04, 1.31, 43.12], [0.03, 0.14, 42.64], [0.03, 2.47, 41.68], [0.03, 0.14, 40.1], [0.03, 2.45, 39.28], [2.04, 1.28, 38.47], [0.03, 2.32, 36.82], [2.04, 1.15, 36.01], [-1.98, 3.46, 35.2], [2.04, 1.13, 33.59], [-1.99, 3.46, 32.68], [0.02, 2.29, 32.05]], "relaxed_positions_A": [[0.01, 2.33, 7.28], [2.02, 1.17, 8.55], [2.01, 1.16, 11.35], [0.0, 2.32, 12.61], [2.01, 1.16, 15.74], [0.0, 2.32, 17.01], [0.0, 2.32, 19.8], [2.01, 1.16, 21.07], [0.0, 2.32, 24.2], [2.01, 1.16, 25.45], [2.04, 1.15, 28.24], [0.03, 2.31, 29.55], [2.04, 1.3, 43.14], [0.03, 0.14, 42.66], [0.03, 2.46, 41.7], [0.03, 0.13, 40.12], [0.03, 2.44, 39.29], [2.04, 1.28, 38.49], [0.03, 2.31, 36.84], [2.04, 1.15, 36.03], [-1.99, 3.47, 35.22], [2.04, 1.14, 33.62], [-1.99, 3.46, 32.71], [0.02, 2.3, 32.08]], "largest_force_eV_per_A": 0.044}, "notes_on_the_results": {"warnings": ["The Fermi level has reached r²SCAN's own conduction band, whose carriers hold it back, so the barriers are less sure. The edges are read just behind the relaxed atoms.", "A negative barrier's size isn't reliable, since the edges were corrected after the charge had settled, and the k-mesh misses the band's extremum. It means that there is little or no barrier, and that the other is about the gap."]}, "run_times": ["structure search with the learned potential PET-MAD and D3 (24 atoms): 58 s on 16 vCPUs (AMD EPYC).", "r²SCAN+rVV10 potentials and edges of a bulk crystal in our DFT code (8 atoms): 8 s on 16 vCPUs (Intel Xeon).", "HSE06 band edges of a bulk crystal in our DFT code (8 atoms): 14 s on 16 vCPUs (Intel Xeon).", "r²SCAN+rVV10 relaxation of a slab in our DFT code, 3 runs (12 to 24 atoms): 15 to 93 s each on 16 vCPUs (AMD EPYC, Intel Xeon).", "r²SCAN+rVV10 single point of a slab in our DFT code, 3 runs (12 to 24 atoms): 26 to 60 s each on 16 vCPUs (Intel Xeon)."]}